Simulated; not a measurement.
{"what": "One Ar atom of 25 eV hits bare TiN(100), after 2.8 exchanges per nm² of N for 3 Cl, along the normal, as an ion from a plasma would", "aimed_at": "a point 0.1 Å from the highest Ti atom", "series": "Other records change one of the energy, the projectile, the angle, the aim and the surface.", "method": "Born–Oppenheimer dynamics on r²SCAN forces from plane-wave PAW DFT in VASP, at a cutoff of 400 eV, with the PAW files Ti_sv_GW, N_GW_new, Cl_h and Ar_GW, one k-point off Γ, Gaussian smearing of 0.2 eV and no dipole correction. Our script moved the atoms by velocity Verlet, with a varying time step. The slab was relaxed in r²SCAN, to forces of 0.04 eV/Å, and starts at rest, with no thermal or zero-point motion. The Ar arrives as a neutral atom with 25 eV far from the surface, and stands for an ion that has been neutralised on its way in. The atoms at the slab's back are on weak springs, with friction and a mass of at least 16 daltons, so that they take up the shock as a deep solid would. Atoms over 4.8 Å to the side of the first contact have a weaker friction, which takes up what would have spread sideways, unless the projectile has touched them or they're off their sites. Spin-polarised states are tried as atoms come loose, but only for H and for those with two or more unpaired electrons when free, and not always for fast ones, which can be taken out from 1 Å beyond a bond's length. If a trial's state is lower, and the atom or group that gains the moment is loose, that gets the difference back as motion, having been pulled back by too high a state. Otherwise the difference is lost. Whatever comes clear of the slab is taken out of the cell, and its energy is corrected for the rest of its way by calculating it and the slab apart. The run ends 60 fs after the last atom had 1 eV or was on its way out, or at a limit of time or steps. It goes on for up to 510 fs after the hardest collision while a halogen, or a projectile heavier than He, is driven in and most of the energy is potential, since it may then rebound. If a bond has changed, an atom other than H is over 2 Å from its place, or the slab has gained or lost an atom, it's then relaxed with its back held, which is a sudden quench.", "surface": "The slab was cut from the bulk crystal, with 4 atomic layers. The lowest 2 are held at the bulk's places. The modified layer is the lowest of 7,235 structures that a search on learned potentials tried, of which r²SCAN+rVV10 in our DFT code relaxed and ranked the best. It needn't be the form that a plasma leaves. For this impact it was repeated sideways, to 2 times the area and thickened by 2.1 Å of its crystal. The cell is Ti₈₀Cl₁₂N₇₆, over 143 Å², and 11.0 Å thick. Here only 32 atoms count as its back, and the rest are free. Before the impact, as judged by distance, 12 of the cell's 12 Cl atoms are already bonded to the host.", "known_errors": "This is one trajectory, and no yield or mean. The first collision changes smoothly with the aim and the energy, but what leaves and what damage stays can change wholly with a shift of a few tenths of an Å, as a real surface's vibrations would bring. The surface is undamaged, where one under a plasma is soon disordered. The electrons stay in their ground state, so an ion's neutralisation energy and any heating of the electrons are left out. The usual cells' sizes and frictions were tested with the learned potential NEP89 and a ZBL repulsion, on 780 impacts of Ar at 25 to 75 eV on 13 surfaces, against cells of about 800 to 1,500 atoms, which for the amorphous ones were wider but no deeper. The projectile's fate was the same in 97%, and the energy that it kept differed by a mean 0.4% of the impact's. Where either cell lost an atom off its top, both lost as many in about 70%. The counts of broken bonds differed by 28% of their mean. This sort of impact hasn't been checked against measurements.", "depths": "Depths count down from the host's top, which is the highest atom of its own elements in the slab at rest, outside any loose molecule, and are negative above that. Bonds are judged by distance.", "first_atoms_near_the_line_of_flight_in_r²SCAN": [{"atom": "Ti", "depth_Å": 0.0, "off_the_line_by_Å": 0.1, "bonded_to": "4 Cl and 1 N", "its_shortest_bond_Å": 1.95, "Bader_charge_e": 1.8}, {"atom": "N", "depth_Å": 1.95, "off_the_line_by_Å": 0.09, "bonded_to": "6 Ti", "its_shortest_bond_Å": 1.95, "Bader_charge_e": -1.87}, {"atom": "Ti", "depth_Å": 4.04, "off_the_line_by_Å": 0.11, "bonded_to": "6 N", "its_shortest_bond_Å": 2.07, "Bader_charge_e": 1.79}, {"atom": "N", "depth_Å": 6.31, "off_the_line_by_Å": 0.08, "bonded_to": "6 Ti", "its_shortest_bond_Å": 2.09, "Bader_charge_e": -1.8}], "outcome_in_r²SCAN": "The Ar is reflected, and keeps 3.15 eV (12.6% of its energy). Nothing else leaves within 264 fs. No bond is left broken or new.", "the_trajectory_in_r²SCAN": {"fs": 264, "steps": 118, "the_projectile's_greatest_depth_Å": -1.32, "its_closest_approaches_Å": {"Cl": 2.43, "Ti": 1.52}, "what_came_clear": [{"what": "Ar", "through": "the top", "clear_after_fs": 143, "kinetic_energy_far_away_eV": 3.15, "degrees_from_the_normal": 2, "turned_by_degrees": 178, "cost_of_the_rest_of_its_way_when_taken_out_eV": 0.01}], "greatest_kinetic_energy_of_one_of_the_slab's_atoms_eV": {"Ti": {"in_the_trajectory": 13.36, "from_a_head-on_collision_of_two_free_atoms": 24.8}, "N": {"in_the_trajectory": 3.05, "from_a_head-on_collision_of_two_free_atoms": 19.22}, "Cl": {"in_the_trajectory": 1.62, "from_a_head-on_collision_of_two_free_atoms": 24.91}}, "where_the_energy_is_at_the_end_eV": {"the_motion_of_all_that_left": 3.15, "the_motion_of_all_that_stayed": 7.45, "potential_energy": 9.91, "taken_up_by_friction": 4.58, "lost_by_the_total's_error": -0.08}, "some_steps": {"columns": ["fs", "the projectile's depth, Å", "its kinetic energy, eV", "its nearest atom, Å", "the slab's kinetic energy, eV", "the potential energy, eV"], "rows": [[1.2, -4.24, 25.02, "Ti 4.25", 0.0, -0.02], [7.1, -3.59, 25.03, "Ti 3.60", 0.0, -0.05], [13.0, -2.94, 24.98, "Ti 2.95", 0.0, 0.0], [18.9, -2.3, 24.12, "Ti 2.30", 0.01, 0.83], [26.2, -1.58, 12.95, "Ti 1.62", 0.94, 11.06], [28.8, -1.41, 4.9, "Ti 1.52", 4.15, 16.01], [48.5, -1.71, 2.58, "Cl 2.81", 8.31, 14.12], [64.8, -2.33, 3.18, "Cl 3.43", 8.37, 13.47], [81.5, -2.99, 3.23, "Ti 3.91", 8.06, 13.67], [98.2, -3.65, 3.2, "Ti 4.17", 11.01, 10.49], [115.1, -4.31, 3.19, "Ti 4.27", 9.99, 11.16], [131.9, -4.97, 3.17, "Ti 4.45", 10.59, 10.1], [174.0, null, null, null, 10.2, 9.2], [258.2, null, null, null, 7.63, 9.87]]}}, "the_hardest_collision": {"about": "The step with the greatest force on the projectile, before anything had left. Its potential energy counts from the slab at rest and the projectile far away, and is a single point in each method on r²SCAN's structures. ", "fs": 28.8, "depth_Å": -1.41, "nearest_atom": "Ti", "distance_Å": 1.52, "r²SCAN_force_eV_per_Å": 54.5, "the_projectile's_kinetic_energy_eV": 4.9, "potential_energy_eV": {"r²SCAN": 16.0, "r²SCAN+rVV10": 15.83, "PBEsol": 15.1, "RPBE": 16.54}, "the_methods'_spread": "1.44 eV, which is 6% of the impact's energy"}, "starting_structure": {"about": "36 atoms at and beneath the first contact, relaxed in r²SCAN. All places are in Cartesian Å, with x and y from the aim, and z from the host's top. The line of flight crosses x = y = 0 at z = 0.00.", "cell": [[8.449, 8.449, 0.0], [-8.449, 8.449, 0.0], [0.0, 0.0, 25.0]], "atoms": ["Cl 2.22 0.12 0.47", "Cl -0.08 -2.36 0.44", "Cl -0.18 2.31 0.39", "Cl -2.43 -0.09 0.38", "Ti -0.09 -0.03 0.00", "Cl -4.10 3.84 -0.56", "Cl 4.35 3.84 -0.56", "Cl 2.49 -2.25 -1.63", "N -0.03 -0.09 -1.95", "Ti -0.18 -2.21 -2.07", "Ti 2.17 0.17 -2.09", "Ti -2.26 -0.09 -2.11", "N 2.09 2.08 -2.11", "Ti -0.12 2.05 -2.12", "N -2.18 2.05 -2.17", "N -2.07 -2.22 -2.17", "N -0.06 4.15 -2.16", "N -0.06 -4.30 -2.16", "N 4.18 0.14 -2.20", "N -4.27 0.14 -2.20", "Ti -2.08 4.17 -2.21", "Ti -2.08 -4.28 -2.21", "Ti 1.94 3.99 -2.22", "Ti 1.94 -4.46 -2.22", "Ti -4.18 2.08 -2.25", "Ti 4.27 2.08 -2.25", "Ti -0.03 -0.11 -4.04", "N 2.08 -0.07 -4.19", "N -0.02 -2.18 -4.19", "Ti -2.23 -2.18 -4.21", "Ti 4.18 -0.13 -4.20", "N -2.15 -0.07 -4.22", "N -0.04 2.03 -4.23", "Ti 2.08 2.05 -4.26", "Ti -2.15 2.04 -4.27", "Ti 2.15 -2.18 -4.33"]}, "run_times": ["r²SCAN relaxation in VASP (168 atoms): 9,232 s on 32 vCPUs (Intel Xeon).", "single points of a free atom or molecule in VASP, in several spin states (r²SCAN) (1 atoms): 32 s on 16 vCPUs (AMD EPYC).", "a leg of a r²SCAN trajectory in VASP, 5 runs (169 atoms): 12,148 to 18,208 s each on 32 vCPUs (AMD EPYC, Intel Xeon).", "single points in VASP (r²SCAN, r²SCAN+rVV10, PBEsol, RPBE), 2 runs (168 to 169 atoms): 2,325 to 2,602 s each on 32 vCPUs (AMD EPYC, Intel Xeon).", "single points of a free atom or molecule in VASP, in several spin states (r²SCAN, r²SCAN+rVV10, PBEsol, RPBE) (1 atoms): 54 s on 16 vCPUs (AMD EPYC).", "r²SCAN relaxation in VASP, after an impact (168 atoms): 5,434 s on 32 vCPUs (Intel Xeon).", "r²SCAN single point in VASP, with Bader's charges by critic2 (168 atoms): 1,191 s on 32 vCPUs (AMD EPYC)."]}